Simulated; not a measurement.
{"material": "Cmcm Gd₃NbO₇(010) on Pca2₁ ZrO₂(100)", "family": "junctions of semiconductors and insulators", "design": {"substrate": "ZrO2 Pca2_1", "film": "Gd3NbO7", "fit": 1}, "method": "One abrupt interface between two stoichiometric slabs in vacuum, at 0 K, with the film strained to the substrate. Indices are on the axes of each space group's standard setting. Each crystal was relaxed beforehand in r²SCAN+rVV10 in VASP. The learned potential PET-MAD ranked its faces and endings, and with D3 chose the arrangement, and but for magnetic metals and some other magnets set the film's thinning and inner displacements and each slab's far face, which DFT holds as they are. r²SCAN+rVV10 in our DFT code (PAW, 480 eV, dipole correction) relaxed up to 6 Å on each side of the interface, and the same atoms of each slab alone, for up to three pairs of endings. The values are those of the pair with the highest work of separation less the cost of its two cuts, which is the potential's less what the bare slabs gain in DFT. Band edges are those of the unstrained bulk crystals in HSE06, plus any spin–orbit shift from r²SCAN in VASP, lined up by the atoms' potentials in each slab's middle, and followed to the interface along any field there.", "check_against_measurements": {"summary": "The valence offsets were compared with published measurements on 103 pairs, whatever face was measured, and the conduction offsets on 40, many of them derived from measured gaps. They were 0.91 and 0.93 eV off (root mean square). Half of the valence offsets were within 0.38 eV, but 19 missed by over 1 eV, and the worst by 3.9 eV. Sorted afterwards, those with a face that is said to be made neutral by a partly filled plane, or with a warning of a field, did no better than predicting no change, and those with a gap of over 6 eV were about 1.2 eV off. The work and the dipole are unchecked. About a fifth of the library was added after this comparison: most of its magnets, ordered alloys and semimetals, every crystal of over 24 atoms, and those with Pr, Nd or a noble gas.", "properties": {"valence offset": {"bar": "missed, with a mean error in a change of 0.92 eV, against a bar of 0.35 and 1.76 for predicting no change", "least_change_taken_as_resolved": "0.95 eV"}, "conduction offset": {"bar": "missed, with a mean error in a change of 0.70 eV, against a bar of 0.35 and 1.42 for predicting no change", "least_change_taken_as_resolved": "0.95 eV"}}}, "known_limit": "Where our DFT code holds a lanthanide's 4f shell in the core, it uses pslibrary's PAW files with an added f projector. That projector was set by agreement with VASP, so a repeat in VASP isn't wholly independent.", "warnings": ["The 4f electrons of Gd are held in the core, as for a trivalent atom, by pslibrary's PAW files with an added f projector that was set by agreement with VASP.", "Nothing tests how far the two crystals would react in time, or whether this interface could be grown. Other faces, endings or oxygen contents can give very different values."], "caution": "Some of these results are doubtful; see the notes after them.", "substrate": {"formula": "ZrO2", "space_group": "Pca2_1", "lattice_lengths_A": [5.272, 5.064, 5.085], "face": "(100)", "cells_in_the_ending": 1, "outer_planes_before_relaxing": "O, O at 0.5 Å, Zr at 1.1 Å, Zr at 1.4 Å (the cut goes through a plane of O₂, and leaves it partly filled, with O)", "on_the_relaxed_bare_face": "each element's outermost atom lies at a depth of 0.0 Å for O and 0.9 Å for Zr", "hse06_gap_eV": 5.5, "r2scan_rvv10_gap_without_spin_orbit_coupling_eV": 4.39, "spin_orbit_coupling_included": true, "bare_ionisation_energy_eV": 8.54, "bare_electron_affinity_eV": 3.04}, "film": {"formula": "Gd3NbO7", "space_group": "Cmcm", "lattice_lengths_A": [7.429, 10.543, 7.512], "face": "(010)", "cells_in_the_ending": 1, "outer_planes_before_relaxing": "O, Gd₂ at 1.4 Å, O₅ at 2.5 Å (the cut goes through a plane of O₆, and leaves it partly filled, with O)", "on_the_relaxed_bare_face": "each element's outermost atom lies at a depth of 0.0 Å for O, 1.4 Å for Gd and 3.7 Å for Nb", "note": "The lattice lengths are the unstrained crystal's, and the bare levels the strained film's.", "hse06_gap_eV": 4.26, "r2scan_rvv10_gap_without_spin_orbit_coupling_eV": 3.24, "spin_orbit_coupling_included": true, "bare_ionisation_energy_eV": 6.77, "bare_electron_affinity_eV": 2.51}, "fit": "1 cell of Gd₃NbO₇(010) on 2 of ZrO₂(100), with [100] along [011], in 51.5 Å² and 172 atoms; the film is strained by −3.4% and −4.5% in the plane and +2.8% along its normal", "values": {"valence_offset_eV": 1.86, "conduction_offset_eV": 0.62, "work_of_separation_J_per_m2": 1.92, "shortest_distance_across_A": 2.09, "interface_dipole_eV": 0.09, "alignment": "staggered (type II), with the lower conduction edge in ZrO₂ and the higher valence edge in Gd₃NbO₇"}, "standard_errors": {}, "definitions": {"valence_offset_eV": "The film's valence edge less the substrate's.", "conduction_offset_eV": "The film's conduction edge less the substrate's.", "work_of_separation_J_per_m2": "The energy to part the interface into two relaxed slabs, with the film still strained.", "shortest_distance_across_A": "The shortest distance between an atom of the substrate and one of the film.", "interface_dipole_eV": "How far joining raises the film's levels against the substrate's, from where a common vacuum level puts them."}, "search": ["the learned potential PET-MAD, with D3's dispersion, relaxed 32 placings, and has a work of separation of 1.99 J/m² for this one", "ZrO₂ ends, before relaxing and in one cell of its face, in O, O at 0.5 Å, Zr at 1.1 Å, Zr at 1.4 Å (the cut goes through a plane of O₂, and leaves it partly filled, with O)", "Gd₃NbO₇ ends, before relaxing and in one cell of its face, in O, Gd₂ at 1.4 Å, O₅ at 2.5 Å (the cut goes through a plane of O₆, and leaves it partly filled, with O)", "the potential has no spin, and was given Y in place of Gd"], "other_endings": [], "bonding": "shortest distance across 2.09 Å (O–Zr, the film's atom first); contacts within 1.17 times their covalent radii and 0.7 Å of both atoms' shortest: O–Zr 3.9 per nm² at 2.09–2.10 Å, Gd–O 7.8 per nm² at 2.42–2.63 Å", "structure": {"cell_A": [[5.064, 5.085, 0.0], [-5.064, 5.085, 0.0], [0.0, 0.0, 56.0]], "symbols": "O O Zr Zr O O O O Zr Zr O O O O Zr Zr O O O O Zr Zr O O O O Zr Zr O O O O Zr Zr O O O O Zr Zr O O O O Zr Zr O O O O Zr Zr O O O O Zr Zr O O O O Zr Zr O O O O Zr Zr O O O O Zr Zr O O O O Zr Zr O O O Gd Gd O O O O O O Gd Gd Nb Nb O O O O O O O Gd Gd Gd Gd O O O O O O O Gd Gd Nb Nb O O O O O O O Gd Gd Gd Gd O O O O O O O Gd Gd Nb Nb O O O O O O O Gd Gd Gd Gd O O O O O O O Gd Gd Nb Nb O O O O O O Gd Gd O", "substrate_atoms": 84, "positions_from_the_learned_potential_A": [[0.03, 8.92, 7.07], [-2.56, 6.23, 7.25], [1.22, 2.55, 8.02], [-1.23, 5.04, 8.18], [2.74, 3.48, 8.88], [0.1, 1.27, 9.13], [0.11, 3.8, 9.67], [-2.3, 5.95, 10.0], [-1.21, 7.63, 10.62], [-3.87, 5.06, 10.91], [2.21, 3.31, 11.5], [-0.18, 6.35, 11.92], [-0.18, 8.89, 12.24], [-2.89, 5.79, 12.71], [1.18, 2.55, 13.25], [-1.18, 5.09, 13.57], [2.89, 3.25, 14.11], [0.19, 1.27, 14.64], [0.19, 3.81, 14.82], [-2.17, 5.79, 15.35], [-1.18, 7.64, 15.88], [-3.88, 5.09, 16.21], [2.17, 3.25, 16.74], [-0.19, 6.36, 17.27], [-0.19, 8.9, 17.46], [-2.89, 5.79, 17.98], [1.18, 2.55, 18.52], [-1.18, 5.09, 18.84], [2.89, 3.25, 19.38], [0.17, 1.27, 19.88], [0.19, 3.82, 20.17], [-2.21, 5.82, 20.6], [-1.19, 7.61, 21.15], [-3.9, 5.08, 21.44], [2.29, 3.4, 22.09], [-0.1, 6.35, 22.45], [-0.17, 8.86, 22.76], [-2.81, 5.99, 23.13], [1.21, 2.48, 23.82], [-1.35, 4.95, 23.93], [2.5, 3.48, 24.91], [0.13, 1.25, 25.05], [0.03, 3.84, 7.07], [2.51, 6.23, 7.25], [1.22, 7.64, 8.02], [3.83, 5.04, 8.18], [-2.32, 3.48, 8.88], [0.1, 6.35, 9.13], [0.11, 8.89, 9.67], [2.77, 5.95, 10.0], [-1.21, 2.54, 10.62], [1.19, 5.06, 10.91], [-2.86, 3.31, 11.5], [-0.18, 1.26, 11.92], [-0.18, 3.8, 12.24], [2.17, 5.79, 12.71], [1.18, 7.64, 13.25], [3.88, 5.09, 13.57], [-2.17, 3.25, 14.11], [0.19, 6.36, 14.64], [0.19, 8.9, 14.82], [2.89, 5.79, 15.35], [-1.18, 2.55, 15.88], [1.18, 5.09, 16.21], [-2.89, 3.25, 16.74], [-0.19, 1.27, 17.27], [-0.19, 3.81, 17.46], [2.17, 5.79, 17.98], [1.18, 7.64, 18.52], [3.88, 5.09, 18.84], [-2.17, 3.25, 19.38], [0.18, 6.35, 19.87], [0.2, 8.88, 20.12], [2.85, 5.86, 20.64], [-1.2, 2.54, 21.18], [1.21, 5.09, 21.5], [-2.76, 3.4, 22.19], [-0.2, 1.21, 22.45], [-0.11, 3.76, 22.85], [2.22, 5.95, 23.49], [1.04, 7.58, 23.96], [3.92, 5.02, 24.09], [-2.54, 3.72, 24.93], [-0.36, 6.22, 25.05], [-0.05, 3.69, 48.93], [1.06, 4.82, 47.6], [-1.17, 2.58, 47.6], [2.48, 6.24, 46.76], [-0.37, 6.21, 46.54], [2.46, 3.39, 46.54], [-2.57, 4.01, 46.53], [0.26, 1.18, 46.54], [-0.05, 3.7, 46.01], [3.68, 5.04, 45.21], [1.28, 7.44, 45.22], [1.28, 2.37, 45.38], [-1.38, 5.03, 45.38], [-2.58, 6.24, 44.47], [-2.14, 3.8, 43.95], [0.05, 1.6, 43.96], [-0.15, 5.81, 43.96], [2.04, 3.6, 43.95], [-0.05, 8.79, 44.07], [2.48, 6.24, 43.86], [-3.76, 5.07, 42.81], [-1.4, 7.42, 42.81], [-1.38, 2.37, 42.44], [1.28, 5.03, 42.44], [-2.58, 6.24, 41.4], [-0.05, 3.7, 41.32], [-3.03, 3.61, 41.26], [-0.13, 0.73, 41.25], [0.03, 6.67, 41.25], [2.93, 3.78, 41.26], [2.48, 6.24, 40.73], [1.22, 2.43, 39.93], [-1.32, 4.97, 39.93], [3.75, 4.97, 39.93], [1.22, 7.51, 39.93], [-0.05, 8.78, 39.14], [0.4, 6.33, 38.6], [2.56, 4.13, 38.61], [-2.66, 3.27, 38.61], [-0.5, 1.07, 38.6], [-2.58, 6.24, 38.54], [-0.05, 3.7, 38.46], [-1.23, 7.61, 37.42], [-3.94, 4.88, 37.42], [1.13, 4.88, 37.03], [-1.23, 2.52, 37.03], [-0.05, 8.78, 35.98], [2.48, 6.24, 35.91], [-0.5, 6.16, 35.84], [2.4, 3.27, 35.83], [-2.5, 4.13, 35.83], [0.4, 1.24, 35.84], [-0.05, 3.7, 35.31], [3.75, 4.97, 34.52], [1.22, 7.51, 34.51], [1.22, 2.43, 34.51], [-1.31, 4.97, 34.51], [-2.58, 6.24, 33.72], [-2.13, 3.78, 33.19], [0.03, 1.58, 33.2], [-0.13, 5.82, 33.2], [2.03, 3.61, 33.18], [-0.05, 8.78, 33.12], [2.48, 6.24, 33.05], [-3.8, 5.03, 31.99], [-1.37, 7.45, 32.0], [-1.42, 2.33, 31.61], [1.32, 5.07, 31.61], [-2.58, 6.24, 30.59], [-0.05, 3.7, 30.4], [-3.06, 3.58, 30.52], [-0.15, 0.73, 30.5], [0.05, 6.68, 30.5], [2.97, 3.82, 30.51], [2.48, 6.24, 29.9], [1.23, 2.32, 29.23], [-1.34, 5.07, 29.23], [3.7, 4.98, 29.03], [1.26, 7.48, 29.03], [-0.05, 8.77, 28.25], [0.26, 6.26, 27.95], [2.47, 4.0, 27.94], [-2.58, 3.41, 27.95], [-0.34, 1.12, 27.94], [-2.58, 6.24, 27.73], [-1.27, 7.6, 26.72], [-3.9, 4.87, 26.76], [-0.02, 8.79, 25.32]], "relaxed_positions_A": [[0.03, 8.92, 7.07], [-2.56, 6.23, 7.25], [1.22, 2.55, 8.02], [-1.23, 5.04, 8.18], [2.74, 3.48, 8.88], [0.1, 1.27, 9.13], [0.11, 3.8, 9.67], [-2.3, 5.95, 10.0], [-1.21, 7.63, 10.62], [-3.87, 5.06, 10.91], [2.21, 3.31, 11.5], [-0.18, 6.35, 11.92], [-0.18, 8.89, 12.24], [-2.89, 5.79, 12.71], [1.18, 2.55, 13.25], [-1.18, 5.09, 13.57], [2.89, 3.25, 14.11], [0.19, 1.27, 14.64], [0.19, 3.81, 14.82], [-2.17, 5.79, 15.35], [-1.18, 7.64, 15.88], [-3.88, 5.09, 16.21], [2.17, 3.25, 16.74], [-0.19, 6.36, 17.27], [-0.19, 8.9, 17.46], [-2.89, 5.79, 17.98], [1.18, 2.55, 18.52], [-1.18, 5.09, 18.84], [2.89, 3.25, 19.38], [0.18, 1.27, 19.87], [0.19, 3.82, 20.16], [-2.2, 5.82, 20.59], [-1.18, 7.61, 21.15], [-3.89, 5.07, 21.45], [2.29, 3.38, 22.08], [-0.11, 6.35, 22.44], [-0.17, 8.86, 22.74], [-2.82, 5.98, 23.14], [1.2, 2.47, 23.84], [-1.34, 4.94, 23.93], [2.5, 3.48, 24.9], [0.11, 1.25, 25.04], [0.03, 3.84, 7.07], [2.51, 6.23, 7.25], [1.22, 7.64, 8.02], [3.83, 5.04, 8.18], [-2.32, 3.48, 8.88], [0.1, 6.35, 9.13], [0.11, 8.89, 9.67], [2.77, 5.95, 10.0], [-1.21, 2.54, 10.62], [1.19, 5.06, 10.91], [-2.86, 3.31, 11.5], [-0.18, 1.26, 11.92], [-0.18, 3.8, 12.24], [2.17, 5.79, 12.71], [1.18, 7.64, 13.25], [3.88, 5.09, 13.57], [-2.17, 3.25, 14.11], [0.19, 6.36, 14.64], [0.19, 8.9, 14.82], [2.89, 5.79, 15.35], [-1.18, 2.55, 15.88], [1.18, 5.09, 16.21], [-2.89, 3.25, 16.74], [-0.19, 1.27, 17.27], [-0.19, 3.81, 17.46], [2.17, 5.79, 17.98], [1.18, 7.64, 18.52], [3.88, 5.09, 18.84], [-2.17, 3.25, 19.38], [0.19, 6.35, 19.86], [0.2, 8.88, 20.11], [2.86, 5.85, 20.62], [-1.19, 2.54, 21.18], [1.23, 5.09, 21.51], [-2.76, 3.39, 22.17], [-0.19, 1.21, 22.44], [-0.11, 3.75, 22.85], [2.22, 5.93, 23.45], [1.04, 7.57, 23.96], [3.92, 5.0, 24.09], [-2.53, 3.69, 24.91], [-0.34, 6.21, 25.04], [-0.04, 3.69, 49.07], [1.07, 4.81, 47.74], [-1.17, 2.57, 47.74], [2.48, 6.24, 46.9], [-0.37, 6.21, 46.68], [2.47, 3.39, 46.68], [-2.56, 4.0, 46.68], [0.27, 1.18, 46.68], [-0.05, 3.69, 46.15], [3.69, 5.04, 45.36], [1.28, 7.43, 45.36], [1.28, 2.37, 45.52], [-1.38, 5.02, 45.52], [-2.58, 6.24, 44.61], [-2.14, 3.8, 44.09], [0.05, 1.59, 44.1], [-0.14, 5.8, 44.1], [2.05, 3.59, 44.1], [-0.05, 8.78, 44.21], [2.49, 6.24, 44.0], [-3.76, 5.06, 42.95], [-1.4, 7.41, 42.95], [-1.38, 2.36, 42.58], [1.28, 5.03, 42.58], [-2.58, 6.24, 41.54], [-0.05, 3.69, 41.47], [-3.03, 3.61, 41.4], [-0.13, 0.72, 41.39], [0.04, 6.67, 41.39], [2.94, 3.78, 41.4], [2.49, 6.23, 40.87], [1.22, 2.42, 40.07], [-1.31, 4.96, 40.07], [3.75, 4.97, 40.07], [1.22, 7.51, 40.07], [-0.05, 8.78, 39.28], [0.41, 6.32, 38.75], [2.57, 4.12, 38.75], [-2.66, 3.27, 38.75], [-0.5, 1.07, 38.74], [-2.58, 6.24, 38.68], [-0.05, 3.69, 38.6], [-1.22, 7.6, 37.56], [-3.93, 4.87, 37.56], [1.13, 4.87, 37.17], [-1.22, 2.52, 37.17], [-0.04, 8.78, 36.12], [2.49, 6.24, 36.05], [-0.5, 6.15, 35.98], [2.41, 3.27, 35.97], [-2.5, 4.12, 35.97], [0.41, 1.24, 35.98], [-0.05, 3.69, 35.45], [3.75, 4.97, 34.66], [1.22, 7.51, 34.66], [1.22, 2.42, 34.65], [-1.31, 4.96, 34.65], [-2.58, 6.24, 33.86], [-2.13, 3.78, 33.33], [0.04, 1.58, 33.34], [-0.13, 5.81, 33.34], [2.04, 3.61, 33.32], [-0.05, 8.78, 33.26], [2.49, 6.24, 33.19], [-3.78, 5.03, 32.14], [-1.38, 7.44, 32.14], [-1.41, 2.32, 31.73], [1.32, 5.07, 31.73], [-2.58, 6.24, 30.67], [-0.04, 3.69, 30.51], [-3.04, 3.58, 30.59], [-0.16, 0.68, 30.58], [0.06, 6.7, 30.58], [2.95, 3.79, 30.58], [2.49, 6.23, 29.98], [1.29, 2.38, 29.31], [-1.37, 5.02, 29.32], [3.72, 5.0, 29.13], [1.25, 7.47, 29.13], [-0.05, 8.77, 28.33], [0.27, 6.26, 28.0], [2.49, 4.01, 28.0], [-2.59, 3.4, 28.01], [-0.34, 1.12, 28.0], [-2.57, 6.24, 27.79], [-1.25, 7.6, 26.79], [-3.91, 4.87, 26.82], [-0.02, 8.79, 25.3]], "largest_force_eV_per_A": 0.061}, "notes_on_the_results": {"warnings": ["ZrO₂'s bare levels, and so the dipole, are those of its partly filled plane, and may be far from a real surface's. So may the line-up, where the crystals hardly bond.", "In the slab of Gd₃NbO₇, the elements' potentials have shifted from the bulk's by amounts that differ by 0.41 eV, and their mean places its edges.", "Gd₃NbO₇'s bare levels, and so the dipole, are those of its partly filled plane, and may be far from a real surface's. So may the line-up, where the crystals hardly bond."]}, "run_times": ["structure search with the learned potential PET-MAD and D3 (172 atoms): 275 s on 16 vCPUs (AMD EPYC).", "r²SCAN+rVV10 potentials and edges of a bulk crystal in our DFT code (12 atoms): 8 s on 16 vCPUs (Intel Xeon).", "HSE06 band edges of a bulk crystal in our DFT code (12 atoms): 8 s on 16 vCPUs (AMD EPYC).", "r²SCAN+rVV10 potentials and edges of a bulk crystal in our DFT code (22 atoms): 8 s on 16 vCPUs (AMD EPYC).", "HSE06 band edges of a bulk crystal in our DFT code (22 atoms): 48 s on 60 vCPUs (AMD EPYC).", "r²SCAN+rVV10 relaxation of a slab in our DFT code, 2 runs (88 to 172 atoms): 490 to 2,100 s each on 16 vCPUs (Intel Xeon).", "r²SCAN+rVV10 single point of a slab in our DFT code, 2 runs (88 to 172 atoms): 291 to 1,690 s each on 16 vCPUs (Intel Xeon).", "r²SCAN+rVV10 relaxation of a slab in our DFT code (84 atoms): 57 s on 16 vCPUs (AMD EPYC).", "r²SCAN+rVV10 single point of a slab in our DFT code (84 atoms): 39 s on 16 vCPUs (AMD EPYC)."]}